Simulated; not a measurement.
{"material": "P6₃/mmc La(0001) on P6₃/mmc InGaO₃(0001)", "family": "metals on semiconductors and insulators", "design": {"substrate": "InGaO3", "film": "La", "fit": 1}, "method": "One abrupt interface between two stoichiometric slabs in vacuum, at 0 K, with the film strained to the substrate. Indices are on the axes of each space group's standard setting. Each crystal was relaxed beforehand in r²SCAN+rVV10 in VASP. The learned potential PET-MAD ranked its faces and endings, and with D3 chose the arrangement, and but for magnetic metals and some other magnets set the film's thinning and inner displacements and each slab's far face, which DFT holds as they are. r²SCAN+rVV10 in our DFT code (PAW, 480 eV, dipole correction) relaxed up to 6 Å on each side of the interface, and the same atoms of each slab alone, for up to three pairs of endings. The values are those of the pair with the highest work of separation less the cost of its two cuts, which is the potential's less what the bare slabs gain in DFT. Band edges are those of the unstrained bulk crystals in HSE06, plus any spin–orbit shift from r²SCAN in VASP, lined up by the atoms' potentials in each slab's middle, and followed to the interface along any field there.", "check_against_measurements": {"summary": "The barriers were compared with published measurements on 249 pairs, whatever face was measured and with a pair's two barriers related by its measured gap, and were 0.45 eV off for electrons and 0.53 for holes (root mean square), with the largest misses on wide gaps. Their differences between two substrates under one metal beat predicting none, though for electrons only narrowly without the gaps of over 5 eV, but those between two metals on one substrate didn't: they were 0.44 eV off against 0.38, though 70% of those measured at 0.2 eV or more had the right sign. The works were compared with those of 62 pairs, mostly from liquid drops on ceramics or glass and then raised by 28% (the median by which the solid metals' calculated surface energies exceed their liquids' measured surface tensions), and were 0.76 J/m² too high on average, most of all on nitrides, SiC and diamond, and their differences were worse than predicting none (1.04 against 0.54 J/m²). The dipole is unchecked. Where two metals' barriers were calculated to differ by 0.65 eV or more, the measured difference was typically a third of that, so a ranking of metals is the calculation's, and may not hold in real contacts. The 25 electron barriers that were calculated at 0.6 eV or less, with 1.5 eV or more for holes, were 0.5 eV too low on average. About a fifth of the library was added after this comparison: most of its magnets, ordered alloys and semimetals, every crystal of over 24 atoms, and those with Pr, Nd or a noble gas. Eleven electron barriers with those metals, seven of them Cr's, were then 0.77 eV off, or 0.43 without Cr on BN, which was 2.2 eV too low. Three more were stopped unfinished.", "properties": {"electron barrier": {"bar": "missed, with an error in a change of substrate of 0.63 eV, against a bar of 0.40 and 1.31 for predicting no change", "least_change_taken_as_resolved": "0.65 eV"}, "hole barrier": {"bar": "missed, with an error in a change of substrate of 0.80 eV, against a bar of 0.40 and 1.71 for predicting no change", "least_change_taken_as_resolved": "0.8 eV"}}, "failed": {"a barrier's change between two metals on one substrate": "an error of 0.44 eV, against a bar of 0.40 and 0.38 for predicting no change", "work of separation": "an error in a change of 1.04 J/m², against a bar of 0.45 and 0.54 for predicting no change"}}, "known_limit": "Against measurements of liquid metals on crystals with a gap, this method's works of separation did worse than predicting no change. They are those of ideal, clean faces, and can be many times the measured ones, above all on diamond, SiC and nitrides.", "warnings": ["Nothing tests how far the two crystals would react in time, or whether this interface could be grown. Other faces, endings or oxygen contents can give very different values."], "caution": "Some of these results are doubtful; see the notes after them.", "substrate": {"formula": "InGaO3", "space_group": "P6_3/mmc", "lattice_lengths_A": [3.322, 3.322, 12.027], "face": "(0001)", "cells_in_the_ending": 2, "outer_planes_before_relaxing": "GaO, O₂ at 2.0 Å", "on_the_relaxed_bare_face": "each element's outermost atom lies at a depth of 0.0 Å for O, 0.7 Å for Ga and 3.5 Å for In", "hse06_gap_eV": 3.3, "r2scan_rvv10_gap_without_spin_orbit_coupling_eV": 2.19, "spin_orbit_coupling_included": true, "bare_ionisation_energy_eV": 8.0, "bare_electron_affinity_eV": 4.71}, "film": {"formula": "La", "space_group": "P6_3/mmc", "lattice_lengths_A": [3.75, 3.75, 11.956], "face": "(0001)", "cells_in_the_ending": 1, "outer_planes_before_relaxing": "La, La at 3.0 Å", "note": "The lattice lengths are the unstrained crystal's, and the bare levels the strained film's.", "bare_work_function_eV": 3.33}, "fit": "3 cells of La(0001) on 4 of InGaO₃(0001), with [01-10] along [11-20], in 38.2 Å² and 72 atoms; the film is strained by +2.3% and +2.3% in the plane and −2.2% along its normal", "values": {"electron_barrier_eV": -0.49, "hole_barrier_eV": 3.79, "work_of_separation_J_per_m2": 3.85, "shortest_distance_across_A": 2.27, "interface_dipole_eV": -0.88}, "standard_errors": {"electron_barrier_eV": 0.49, "hole_barrier_eV": 0.49, "interface_dipole_eV": 0.49}, "definitions": {"electron_barrier_eV": "The substrate's conduction edge less the Fermi level.", "hole_barrier_eV": "The Fermi level less the substrate's valence edge.", "work_of_separation_J_per_m2": "The energy to part the interface into two relaxed slabs, with the film still strained.", "shortest_distance_across_A": "The shortest distance between an atom of the substrate and one of the film.", "interface_dipole_eV": "How far joining raises the film's levels against the substrate's, from where a common vacuum level puts them.", "standard_errors": "Rough allowances for tied endings, a field in a slab, charge in r²SCAN's bands or a semimetal's gap on the k-mesh. They aren't statistical, and leave out the method's own error."}, "search": ["the learned potential PET-MAD, with D3's dispersion, relaxed 32 placings, and has a work of separation of 3.42 J/m² for this one", "InGaO₃(0001) is made neutral by a partly filled outer plane, and ends, before relaxing and in 2 cells of its face, in GaO, O₂ at 2.0 Å", "La ends, before relaxing and in one cell of its face, in La, La at 3.0 Å"], "other_endings": [], "bonding": "shortest distance across 2.27 Å (La–O, the film's atom first); contacts within 1.17 times their covalent radii and 0.7 Å of both atoms' shortest: La–O 18.3 per nm² at 2.27–2.45 Å, La–Ga 7.8 per nm² at 2.95–2.99 Å", "structure": {"cell_A": [[-6.643, 0.0, 0.0], [3.322, -5.753, 0.0], [0.0, 0.0, 43.2]], "symbols": "Ga O O O In In O O Ga O Ga O O O In In O O Ga O Ga O O O In In O O O Ga Ga O O O In In O O Ga O Ga O O O In In O O Ga O Ga O O O In In O O O Ga La La La La La La La La La La La La", "substrate_atoms": 60, "positions_from_the_learned_potential_A": [[-1.29, -4.58, 7.65], [-2.06, -3.11, 6.95], [-0.04, -1.94, 9.51], [-1.62, -4.77, 9.43], [1.62, -2.9, 10.47], [-1.63, -2.86, 10.63], [-1.67, -0.96, 11.63], [-3.31, -3.83, 11.56], [-1.66, -0.96, 13.55], [1.66, -2.88, 13.55], [-3.32, -3.84, 13.55], [-1.66, -2.88, 13.55], [-1.66, -0.96, 15.51], [-3.32, -3.84, 15.51], [1.66, -2.88, 16.56], [-1.66, -2.88, 16.56], [-0.0, -1.92, 17.61], [-1.66, -4.79, 17.61], [-0.0, -1.92, 19.56], [1.66, -2.88, 19.56], [-1.66, -4.79, 19.56], [-1.66, -2.88, 19.56], [0.0, -1.91, 21.53], [-1.68, -4.79, 21.52], [1.64, -2.9, 22.59], [-1.62, -2.89, 22.57], [-1.67, -0.94, 23.72], [-3.33, -3.89, 23.68], [-3.87, -2.05, 25.93], [-2.81, -3.75, 25.48], [-2.95, -1.71, 7.65], [-3.72, -0.23, 6.95], [1.62, -4.82, 9.51], [-3.28, -1.89, 9.43], [-0.04, -0.02, 10.47], [0.03, -5.73, 10.63], [-0.01, -3.84, 11.63], [-4.97, -0.95, 11.56], [-0.0, -3.84, 13.55], [0.0, 0.0, 13.55], [-4.98, -0.96, 13.55], [-3.32, 0.0, 13.55], [-0.0, -3.84, 15.51], [-4.98, -0.96, 15.51], [0.0, 0.0, 16.56], [-3.32, 0.0, 16.56], [1.66, -4.79, 17.61], [-3.32, -1.92, 17.61], [1.66, -4.79, 19.56], [0.0, 0.0, 19.56], [-3.32, -1.92, 19.56], [-3.32, 0.0, 19.56], [1.68, -4.79, 21.52], [-3.32, -1.93, 21.59], [-0.02, -0.0, 22.48], [0.01, -5.72, 22.52], [0.02, -3.86, 23.62], [-5.02, -0.91, 23.63], [2.41, -4.6, 26.71], [-5.35, -0.86, 25.46], [1.7, -5.58, 36.25], [-2.71, -1.75, 33.53], [-0.58, -1.9, 30.37], [-1.98, -0.74, 26.02], [-4.94, -1.75, 36.25], [0.61, -3.67, 33.53], [-3.76, -3.35, 30.92], [1.26, -2.89, 27.68], [-1.62, -3.66, 36.25], [-2.71, -5.59, 33.53], [-0.14, -5.55, 30.31], [-2.39, -4.98, 28.19]], "relaxed_positions_A": [[-1.29, -4.58, 7.65], [-2.06, -3.11, 6.95], [-0.04, -1.94, 9.51], [-1.62, -4.77, 9.43], [1.62, -2.9, 10.47], [-1.63, -2.86, 10.63], [-1.67, -0.96, 11.63], [-3.31, -3.83, 11.56], [-1.66, -0.96, 13.55], [1.66, -2.88, 13.55], [-3.32, -3.84, 13.55], [-1.66, -2.88, 13.55], [-1.66, -0.96, 15.51], [-3.32, -3.84, 15.51], [1.66, -2.88, 16.56], [-1.66, -2.88, 16.56], [0.0, -1.92, 17.61], [-1.66, -4.79, 17.61], [0.0, -1.92, 19.56], [1.66, -2.88, 19.56], [-1.66, -4.79, 19.56], [-1.66, -2.88, 19.56], [-0.01, -1.93, 21.53], [-1.65, -4.79, 21.53], [1.67, -2.87, 22.55], [-1.65, -2.88, 22.56], [-1.69, -1.0, 23.74], [-3.34, -3.91, 23.61], [-4.08, -2.32, 25.77], [-2.96, -3.93, 25.46], [-2.95, -1.71, 7.65], [-3.72, -0.23, 6.95], [1.62, -4.82, 9.51], [-3.28, -1.89, 9.43], [-0.04, -0.02, 10.47], [0.03, -5.73, 10.63], [-0.01, -3.84, 11.63], [-4.97, -0.95, 11.56], [0.0, -3.84, 13.55], [0.0, 0.0, 13.55], [-4.98, -0.96, 13.55], [-3.32, 0.0, 13.55], [0.0, -3.84, 15.51], [-4.98, -0.96, 15.51], [0.0, 0.0, 16.56], [-3.32, 0.0, 16.56], [1.66, -4.79, 17.61], [-3.32, -1.92, 17.61], [1.66, -4.79, 19.56], [0.0, 0.0, 19.56], [-3.32, -1.92, 19.56], [-3.32, 0.0, 19.56], [1.65, -4.79, 21.54], [-3.32, -1.92, 21.55], [-0.03, -0.03, 22.52], [0.01, -5.74, 22.59], [0.04, -3.79, 23.72], [-5.01, -0.91, 23.61], [2.24, -4.85, 26.41], [-5.05, -0.67, 25.55], [1.87, -5.18, 35.81], [-2.55, -1.35, 33.09], [-0.51, -1.64, 30.16], [-2.05, -1.17, 26.14], [-4.77, -1.34, 35.81], [0.77, -3.27, 33.09], [-3.85, -3.07, 30.12], [0.45, -3.5, 26.06], [-1.45, -3.26, 35.81], [-2.55, -5.18, 33.09], [-0.17, -5.25, 30.13], [-2.66, -5.24, 28.09]], "largest_force_eV_per_A": 0.078}, "notes_on_the_results": {"warnings": ["InGaO₃'s bare levels, and so the dipole, are those of its partly filled plane, and may be far from a real surface's. So may the line-up, where the crystals hardly bond.", "The Fermi level has reached r²SCAN's own conduction band, whose carriers hold it back, so the barriers are less sure. The edges are read just behind the relaxed atoms.", "A negative barrier's size isn't reliable, since the edges were corrected after the charge had settled, and the k-mesh misses the band's extremum. It means that there is little or no barrier, and that the other is about the gap.", "The joined cell has rearranged, moving an atom of O in InGaO₃ by 1.6 Å, and another search could end elsewhere.", "The crystals have begun to react or mix, and the values include that. These atoms have lost at least half of their shortest bonds to their own crystal, and are bonded to the other: 1 O of InGaO₃ (from Ga to La).", "In the joined cell, through much of the slab of La, some distances between neighbours have changed by about 0.7 Å beyond any strain, so it may no longer have the structure that is named."]}, "run_times": ["structure search with the learned potential PET-MAD and D3 (72 atoms): 217 s on 16 vCPUs (AMD EPYC).", "r²SCAN+rVV10 potentials and edges of a bulk crystal in our DFT code (10 atoms): 6 s on 16 vCPUs (AMD EPYC).", "HSE06 band edges of a bulk crystal in our DFT code (10 atoms): 8 s on 16 vCPUs (AMD EPYC).", "r²SCAN+rVV10 relaxation of a slab in our DFT code, 2 runs (60 to 72 atoms): 64 to 550 s each on 16 vCPUs (AMD EPYC).", "r²SCAN+rVV10 single point of a slab in our DFT code, 2 runs (60 to 72 atoms): 104 to 111 s each on 16 vCPUs (AMD EPYC, Intel Xeon).", "r²SCAN+rVV10 relaxation of a slab in our DFT code (12 atoms): 46 s on 16 vCPUs (AMD EPYC).", "r²SCAN+rVV10 single point of a slab in our DFT code (12 atoms): 49 s on 16 vCPUs (Intel Xeon)."]}